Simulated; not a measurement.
{"property": "how strain changes a point defect's energies", "host": "wurtzite ZnO", "formula": "ZnO", "defect": "Na on a site of Zn paired with Si on a site of Zn", "symbol": "Na_Zn–Si_Zn", "method": "Plane-wave PAW DFT, in a supercell of 140 sites with one k-point away from Γ, Gaussian smearing of 0.01 eV and no symmetry, at 0 K and without vibrations, dispersion or spin–orbit coupling. Each charge starts from its own lowest site, structure and spin, which a search of many sites, rebonded shapes and random moves had found in r²SCAN and HSE06, without strain and with an older build. HSE06 relaxed the atoms to 0.005 eV/Å without strain, and to 0.01 at each strain of the series. DD-r²SCAN and r²SCAN each moved the atoms again, without strain. Each method has its own lattice and elastic constants, and its cutoff's middle is 510 eV in HSE06, 570 eV in DD-r²SCAN and 570 eV in r²SCAN. DD-r²SCAN is a dielectric-dependent global hybrid on r²SCAN, whose 23.1% of exact exchange is the inverse of r²SCAN's optical permittivity. Each relaxed cell was searched for lower electronic states. A strained one starts from the unstrained structure and magnetic order, so another form may come lower under strain. Dipoles come from the stress less the perfect supercell's, averaged over the defect's own symmetry. Charged formation energies have Kumagai and Oba's correction, with r²SCAN's static permittivity and its slope in the strain. Their dipoles take the band edge's own slope, in place of the program's estimated offset.", "known_error": "Against measurements, and as a share of their mean size, HSE06 missed the volumes of 12 dopants in Si, Ge, GaAs and diamond by 20% on average, the pressure shifts of 16 levels in Si, Ge, GaAs and InP by 19%, and the traceless dipoles of 6 defects in Si and diamond by 26%, with every clear sign right. Most of those levels' shifts are largely the band's own. No other host was checked, and so no oxide or nitride.", "definitions": "Strain and stress are positive in tension. The conventional cell's a lies along x and its b in the plane of x and y, and tensors are listed as xx, yy, zz, yz, xz and xy. The elastic dipole is minus the formation energy's slope in the strain, with the atoms' chemical potentials fixed. The relaxation volume is that energy's slope in the pressure, where 1 Å³ is 6.24 meV/GPa. It's the crystal's change of volume at a fixed number of sites. An atom's listed neighbours are only its nearest, and may leave out bonds that are over about a tenth longer. A charged defect's values depend on where its electrons go, and have the Fermi level tied to the valence band's top unless they name the conduction band. Where a strain splits either edge, dipoles and slopes take its mean, while the series takes the highest valence state and the lowest conduction one. Under biaxial strain the crystal is a film on the named plane with a free face, and under uniaxial stress a bar along the named direction with free sides, both by linear elasticity. Slopes are for the printed orientation under each equivalent plane or direction. The series takes at each sign the one that lowers the energy most, as if the defect could turn. The values hold only for the printed form and its copies under the host's symmetry. Any form on an unlike site or along an unlike bond (basal instead of along c, or the reverse) wasn't strained, though it can lie close in energy and have slopes of the other sign.", "notes": [], "host_crystal": {"space_group": "P6_3mc", "a_b_c_Å": {"HSE06": [3.249, 3.249, 5.221], "DD-r²SCAN": [3.226, 3.226, 5.176], "r²SCAN": [3.236, 3.236, 5.211]}, "volume_per_atom_Å3": {"HSE06": 11.94, "DD-r²SCAN": 11.66, "r²SCAN": 11.81}, "bulk_modulus_GPa": {"HSE06": 145, "DD-r²SCAN": 158, "r²SCAN": 150}, "elastic_constants_in_HSE06_GPa": {"C11": 213, "C12": 121, "C13": 105, "C33": 219, "C44": 43, "C66": 46}, "band_gap_eV": {"HSE06": 2.52, "DD-r²SCAN": 3.41, "r²SCAN": 1.26}, "gap_under_pressure_meV_per_GPa": {"HSE06": 16.1, "DD-r²SCAN": 15.4, "r²SCAN": 10.3}, "dipole_to_add_per_unit_charge_for_the_conduction_band_in_HSE06_eV": [1.6, 1.6, 3.6, 0.0, 0.0, 0.0]}, "states": [{"charge": 1, "net_spin_μB": 0, "structure_in_HSE06": {"point_group_within_0.1_Å": "1", "in_words": "One Na has 4 O at 2.17 to 2.29 Å, and lies on a site of Zn, which in the perfect crystal has 4 neighbours at a mean 1.98 Å. One Si has 4 O at 1.63 to 1.67 Å, and lies on a site of Zn, which in the perfect crystal has 4 neighbours at a mean 1.98 Å. The host's other largest moves are O by 0.42 Å, O by 0.34 Å and O by 0.33 Å.", "nearest_atoms_Å": ["Si 1.66 0.00 0.01", "Na -1.66 0.00 -0.01", "O 0.39 -0.86 -0.57", "O 1.63 0.01 1.68", "O 3.05 -0.76 -0.50", "O 1.63 1.57 -0.52", "O -1.66 2.07 -0.67", "O -3.45 -1.02 -0.67", "O -1.65 0.03 2.19"]}, "Bader_charges_and_volumes_in_HSE06": "Na +0.86 e and 8.0 Å³; Si +3.28 e and 3.0 Å³; the perfect host's O -1.31 e and 13.4 Å³; the perfect host's Zn +1.31 e and 10.4 Å³", "elastic_dipole_eV": {"HSE06": [5.1, 2.9, 1.1, 0.0, -0.2, -0.3], "DD-r²SCAN": [5.0, 2.7, 0.9, 0.0, -0.2, -0.3], "r²SCAN": [5.3, 3.1, 1.3, 0.0, -0.2, -0.3]}, "relaxation_volume_Å3": {"HSE06": 3.3, "DD-r²SCAN": 2.8, "r²SCAN": 3.4}, "relaxation_volume_with_the_Fermi_level_at_the_conduction_band_Å3": {"HSE06": 5.9, "DD-r²SCAN": 5.3, "r²SCAN": 5.1}, "slopes_of_the_formation_energy": {"meV_per_%_of_biaxial_strain": {"(0 0 1)": {"HSE06": -69, "DD-r²SCAN": -68, "r²SCAN": -70}}, "meV_per_%_of_strain_under_uniaxial_stress": {"[1 0 0]": {"HSE06": -35, "DD-r²SCAN": -35, "r²SCAN": -35}, "[1 1 0]": {"HSE06": -8, "DD-r²SCAN": -7, "r²SCAN": -6}, "[0 1 0]": {"HSE06": -15, "DD-r²SCAN": -14, "r²SCAN": -14}}}}], "agreement_of_the_methods": "Each of the defect's volumes and slopes has 3 methods. Of the 6 that aren't close to zero, they agree on every sign, and their range is a median 11% of the largest size.", "series_in_HSE06": {"hydrostatic_pressure": {"volume_change_%": [-1.5, 0.0, 1.5], "pressure_GPa": [2.25, 0.0, -2.1], "band_gap_eV": [2.559, 2.524, 2.489], "charge_+1": {"change_in_formation_energy_meV": [41, 0, -49], "the_same_at_the_conduction_band_meV": [76, 0, -84], "mean_distance_from_Na_to_its_4_nearest_O_Å": [2.19, 2.207, 2.225], "mean_distance_from_Si_to_its_4_nearest_O_Å": [1.653, 1.656, 1.66]}}, "biaxial_strain_on_(0 0 1)": {"strain_%": [-2.0, -1.0, 0.0, 1.0, 2.0], "stress_GPa": [-4.88, -2.39, 0.0, 2.27, 4.43], "volume_change_per_unit_strain": 1.04, "band_gap_eV": [2.508, 2.519, 2.524, 2.523, 2.516], "rise_of_the_valence_top_beyond_its_mean_slope_meV": [2, 1, 0, 1, 3], "charge_+1": {"change_in_formation_energy_meV": [120, 65, 0, -76, -165], "the_same_at_the_conduction_band_meV": [104, 60, 0, -77, -173], "mean_distance_from_Na_to_its_4_nearest_O_Å": [2.179, 2.192, 2.207, 2.224, 2.242], "mean_distance_from_Si_to_its_4_nearest_O_Å": [1.651, 1.654, 1.656, 1.659, 1.661]}}, "uniaxial_stress_along_[1 0 0]_unless_another_is_named": {"strain_%": [-1.0, 0.0, 1.0], "stress_GPa": [-1.33, 0.0, 1.3], "volume_change_per_unit_strain": 0.29, "band_gap_eV": [2.506, 2.524, 2.507], "rise_of_the_valence_top_beyond_its_mean_slope_meV": [17, 0, 16], "charge_+1": {"direction": ["[1 1 0]", null, "[1 0 0]"], "change_in_formation_energy_meV": [25, 0, -20], "the_same_at_the_conduction_band_meV": [7, 0, -38], "mean_distance_from_Na_to_its_4_nearest_O_Å": [2.204, 2.207, 2.214], "mean_distance_from_Si_to_its_4_nearest_O_Å": [1.656, 1.656, 1.657]}}}, "run_times": ["HSE06 relaxation and search for lower states of the perfect supercell, in the DFT code (140 atoms): 24 s on one H200.", "HSE06 relaxation and search for lower states, in the DFT code (140 atoms): 27 s on one H100.", "HSE06 relaxations and searches for lower states under strain of the perfect supercell, in the DFT code (140 atoms): 40 s on one H100.", "HSE06 relaxations and searches for lower states under strain of the perfect supercell, in the DFT code, 3 runs (140 atoms): 40 to 72 s each on one H200.", "HSE06 relaxations and searches for lower states under strain, in the DFT code (140 atoms): 161 s on one H100.", "DD-r²SCAN relaxation and search for lower states of the perfect supercell, in the DFT code (140 atoms): 31 s on one H200.", "DD-r²SCAN relaxation and search for lower states, in the DFT code (140 atoms): 36 s on one H100.", "r²SCAN relaxation and search for lower states of the perfect supercell, in the DFT code (140 atoms): 112 s on 8 vCPUs (AMD EPYC).", "r²SCAN relaxation and search for lower states, in the DFT code (140 atoms): 189 s on 8 vCPUs (AMD EPYC 9755)."]}